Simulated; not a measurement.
{"formula": "Ca2C2At", "space_group": "C2/c", "property": "relaxed structure and formation energy", "method": {"name": "r²SCAN", "program": "our DFT code", "known_error": "On compounds other than oxides and halides in our tests, it missed measured formation enthalpies by 0.06 eV per atom and volumes by 1.6% on average."}, "notes": ["A learned potential took the relaxation's first steps, and DFT finished it. No distortion of lower symmetry was looked for, except any that an order of spins or orbitals brings, so the crystal may be unstable against one.", "The values with spin–orbit coupling rest on a further run, with no atom moved. All the others leave it out. In our tests on six compounds, our DFT code and VASP differed by 0.01 eV per atom on average in the coupling's effect on the formation energy.", "The hull is built from a list of measured and predicted phases of these elements, in the same method. Most of those were relaxed by a learned potential and then loosely by DFT, which in a few left the potential's cell as it was.", "The states at the Fermi level are averaged over about 0.1 eV.", "Our list of phases has no other structure of this formula, so none was compared.", "Nearly all the compounds of At from which the hull is built are copies of like elements' compounds, so a missing competing phase is likelier than usual.", "Spin–orbit coupling, left out unless a result names it, is strong in At. In our r²SCAN tests it raised four astatides' formation energies by 0.2 eV per At atom, lowered KAtF₄'s by as much, and narrowed the astatides' gaps by up to 0.9 eV.", "Astatine has no stable isotope, so this crystal is radioactive."], "values": {"formation_energy_eV_per_atom": -0.604, "energy_above_hull_meV_per_atom": 63, "band_gap_eV": 0.0, "states_at_fermi_level_per_eV_per_atom": 0.55, "unenhanced_sommerfeld_coefficient_mJ_per_K2_per_mol_of_atoms": 1.29, "density_g_per_cm3": 4.46, "volume_Å3_per_atom": 23.41, "magnetic_order": "none", "formation_energy_with_spin_orbit_eV_per_atom": -0.557, "band_gap_with_spin_orbit_eV": 0.0, "states_at_fermi_level_with_spin_orbit_per_eV_per_atom": 0.55, "dimensions_of_bonding": 3, "is_polar": false, "nearest_neighbours_Å": {"C–C": 1.29, "Ca–C": 2.44, "Ca–At": 3.37}, "neighbours": {"Ca": "5 C at 2.44 to 2.93 Å, 3 At (1 at 3.37, 1 at 3.39 and 1 at 3.63 Å) and 2 Ca at 3.55 Å [1 more C at 3.72 Å]", "C": "1 C at 1.29 Å and 5 Ca at 2.44 to 2.93 Å", "At": "6 Ca (2 at 3.37, 2 at 3.39 and 2 at 3.63 Å)"}, "lowest_mixture_of_other_formulas": [{"formula": "Ca2C3", "space_group": "C2/m", "share_of_atoms": 0.667, "formation_energy_eV_per_atom": -0.28, "structure_is_from": "our own calculations"}, {"formula": "CaAt2", "space_group": "P-3m1", "share_of_atoms": 0.3, "formation_energy_eV_per_atom": -1.601, "structure_is_by_analogy": true}, {"formula": "Ca", "share_of_atoms": 0.033}], "energy_above_that_mixture_meV_per_atom": 63}, "structure": {"cell": {"a": 15.301, "b": 4.309, "c": 7.256, "beta": 101.88}, "sites": [["Ca", "8f", 0.162, 0.179, 0.142], ["C", "8f", 0.2305, 0.3612, 0.5349], ["At", "4e", 0, 0.7276, 0.25]], "relaxed_in": "r²SCAN", "before_relaxation": {"source": "a guess, made by putting other elements into another crystal's structure, with its cell estimated from like compounds, by learned potentials and a fit to DFT's volumes", "space_group": "C2/c", "cell": {"a": 15.53, "b": 4.328, "c": 7.186, "beta": 101.69}, "sites": [["Ca", "8f", 0.1604, 0.1891, 0.1469], ["C", "8f", 0.2276, 0.3596, 0.528], ["At", "4e", 0, 0.7343, 0.25]]}}, "notes_on_the_results": {"notes": ["Through its 5 C, Ca shares faces with 2 Ca, edges with 5 Ca, and corners with 4 Ca (Ca–C–Ca 113 to 116°). That count leaves out At.", "The formation energy is relative to fcc Ca, graphite and solid At₂ (a calculated form, as the solid has never been made).", "The relaxed crystal is itself among the listed phases, one built by analogy with a form of Ca₂C₂I.", "No lower state came from starting with parallel or opposed spins."]}, "run_times": {"relaxation_and_ground_state": ["The learned potential PET-MAD, first guess at the structure, which DFT may not use (10 atoms): 13 s on 4 vCPUs (Intel Xeon).", "Our DFT code, r²SCAN single point, 4 runs (10 atoms): from 24 s (162 k-points, light settings) to 32 s (196 k-points, light settings) on 4 vCPUs (Intel Xeon), summing to 1.9 min.", "Our DFT code, r²SCAN single point, 8 runs: from 18 s (10 atoms, 162 k-points, spin-polarised, light settings) to 63 s (20 atoms, 80 k-points, spin-polarised, light settings) on 16 vCPUs, summing to 5.1 min.", "Our DFT code, r²SCAN relaxation (10 atoms, 200 k-points, 9 steps): 25 s on 16 vCPUs (AMD EPYC).", "Our DFT code, r²SCAN single point with band energies (10 atoms, 225 k-points, bands at 282 k-points): 28 s on 16 vCPUs (Intel Xeon).", "Our DFT code, r²SCAN single point with density of states (10 atoms, 80 k-points, 640-point k-mesh for the density of states): 17 s on 16 vCPUs (Intel Xeon).", "Our DFT code, r²SCAN+SOC single point with density of states (10 atoms, 80 k-points, 640-point k-mesh for the density of states): 58 s on 16 vCPUs (AMD EPYC).", "Together these used 2.1 vCPU-hours."]}}